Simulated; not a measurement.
{"series": "Thermal ALD from MoCl5 and B2H6", "what_changes": "the film or its face", "about": "These values are gathered from the members' own records, and the series may have further members that aren't given here. A pair of members is compared in the methods that have both. The methods disagree on it if two put it in opposite orders, each by more than any stated margin, and it's otherwise too close to tell if one is within that margin. Signs are counted likewise. A percentage is null where the mean size is within the margin. Agreement between methods doesn't show that they're right.", "quantities": [{"quantity": "the lowest temperature at which the film grows, limited or not, in K", "methods_and_checks": ["Our own mean-field simulations of thermal ALD on one face of the film, every 25 °C from 50 to 650 °C, with rate constants from plane-wave DFT: rev-vdW-DF2's structures and vibrations, and each functional's single points. Doses are 10 Pa of the precursor for 2 s and 100 Pa of each co-reactant for 10 s. optB88-vdW is close kin to rev-vdW-DF2, and RPBE has no dispersion, which can give a molecule a false barrier to landing. The model has only the film's own surface and buries free carbon only where a quantity says so, so it can miss the decomposition that ends a real window. It assumes that by-products never return, so that an uphill cycle can run, that a dose of Si or B limits itself, and that just one layer of a compound film can react in a cycle, and mixes freely. It also assumes that H and a co-reactant's own species don't crowd the precursor's, though in DFT's layers they do. Many windows rest on that, so a note gives rev-vdW-DF2's value with shared crowding where it differs. Each cycle has its own list of steps, whose choice can change a carbon-bearing precursor's growth hundreds of times, and decide whether there is any. A full layer can jam, since a step's products need their whole size in it, which can give a false lack of growth. Growth can be very sensitive to those sizes: making one residue 7% smaller cut one cycle's a hundredfold, and giving fragments that differ only in H their own sizes, in place of one, moved some onsets by over 200 K, in several functionals alike. Growth counts as the film's where it's near its composition, the precursor doesn't go on depositing with its residues, and no one foreign solid stays favoured, with over one atom a nm² of its foreign elements on the face, through all the doses (in unlimited growth, the precursor's) of the last cycle, or of most of the last ones where they swing. One usually is after some dose, so a real film may be impure. Growth doesn't count as self-limited where a longer dose of the precursor, or of a co-reactant with Al or Zn, was found to raise the deposit steeply, to several layers. All four functionals put every checked deposition from a halide, a carbonyl or RuO4 too far uphill, by about half of its enthalpy's mean size, so a lack of growth, or etching, may be false even where they agree. This model missed our pass mark against published processes (70% of each outcome right, and temperatures within 50 K, better than guessing their median and 75% in order). So did an earlier version, whose cases guided its changes. It ran at its own doses, on flat faces, and is fitted to no case, but wasn't built blind to any. Growth counted, self-limited or not, at any temperature that the paper tried, unless one foreign solid stayed favoured. The figures are rev-vdW-DF2's. Its new cases are too few for a pass. Of 6 processes that grew the metal, it grew it in 3, but all of those are just old cases with one more dose. In 6 that grew an oxide or a nitride, it grew no metal, but nothing else either. For 7 precursors, its temperatures of decomposition were a mean 219 K from the published ones (42% of the absolute temperature; +162 K with its sign), or 120 K (23%; +40 K) if their carbon can become graphite, against 85 K for guessing their median. Many of the published ones are only upper bounds, and one is disputed. On the old cases, which are no test of the changes, it grew the metal in 19 of the 24 that did (RPBE in 4, and rev-vdW-DF2 in 2 if every adsorbate crowds every other), and wrongly in 3 of the 11 that didn't. It was off by 78 K (16%; +58 K) in 18 lowest reported temperatures of growth, against 47 K for guessing, and by 267 K (50%; +255 K) in 8 of decomposition, or 126 K (24%; +37 K) with graphite, against 86 K. Temperatures outside 50 to 650 °C count as those ends, and without graphite 9 of the 15 precursors didn't decompose below 650 °C. Most of the processes that grew the metal burn the ligands of Ru, Rh or Ir, and none confirms the model's growth from a chloride, or of a silicide or an aluminide. The model also missed our pass mark on published processes for Co, Cu, Ni, Pt, W and four nitrides, with no silicide or aluminide among them. They were listed beforehand, but the model was then changed after runs on closely related cycles, and a few weren't calculated. In rev-vdW-DF2 it grew the metal in 13 of 15 that did (7 if every adsorbate crowds every other, and 4 in RPBE), though two of those were only a Cu precursor's own decomposition. The count stayed at 13 until more of nitrogen's steps were added, which made it 14, but that came after these results had been seen, so the gain is no test. It grew the metal in just 2 of 12 more that had been set aside as poorer tests. It grew a conducting nitride in 2 of 10 that did, and only from 450 °C. Of 28 that gave an oxide, another nitride or nothing, it wrongly grew the conductor in 11 (4 with that crowding), and nothing in 14. With O₂ or O₃ as the only co-reactant, all 12 processes of Co, Cu, Ni and W really gave oxides, but it gave the metal in 7. It was off by a mean 122 K (23% of the absolute temperature; +89 K with its sign) in 11 lowest reported temperatures of growth, most of all on the nitrides, against 79 K for guessing their median. In 11 temperatures of decomposition, many only bounds and none on Cu or Ni, it was off by 264 K (51%; +264 K), or 135 K (26%; +84 K) with graphite, against 66 K. Those figures count as 650 °C the 2 that didn't grow below that, and the 7 that didn't decompose (1 with graphite)."], "members": [{"member": "Mo(110)", "note": "With shared crowding, 723 K. At 350 °C rev-vdW-DF2 favours solid MoCl2 after MoCl5, by 0.40 eV an atom; and B after B2H6, by 2.55 eV an atom. The model keeps such atoms on top, for another dose to remove, so a real film may be less pure, or that solid. MoCl4 leaves as fast as its vapour pressure in the model allows at 50 to 75 °C in optB88-vdW. That rate is an upper bound, and the pressure can be several powers of ten off, so any etching, onset or end of growth there is unsure.", "rev-vdW-DF2": 548.0, "r²SCAN+rVV10": 573.0, "optB88-vdW": 573.0, "RPBE": 498.0}, {"member": "Mo(111)", "note": "None up to 923 K in rev-vdW-DF2, r²SCAN+rVV10, optB88-vdW and RPBE. MoCl4 leaves as fast as its vapour pressure in the model allows at 75 °C in optB88-vdW. That rate is an upper bound, and the pressure can be several powers of ten off, so any etching, onset or end of growth there is unsure. Near or below the simulated amounts of B*, DFT's layers rebuild the face or react, so their saturation is unsure, and a real face may go on reacting."}, {"member": "Mo(321)", "note": "With shared crowding, none. At 325 °C rev-vdW-DF2 favours solid MoCl2 after MoCl5, by 0.42 eV an atom; and B after B2H6, by 2.59 eV an atom. The model keeps such atoms on top, for another dose to remove, so a real film may be less pure, or that solid. In the model all sites are alike, and each fragment and top has the best place that was found, so on this face every site can act as the step's edge, and the terraces have no paths of their own. Up to 400 °C the film is etched as MoCl4 in only some functionals (175 and 350 to 400 °C in RPBE), so that may be their error. Near or below the simulated amounts of B*, DFT's layers rebuild the face or react, so their saturation is unsure, and a real face may go on reacting.", "rev-vdW-DF2": 523.0, "r²SCAN+rVV10": 548.0, "optB88-vdW": 498.0, "RPBE": 498.0}], "agreement": {"margin": 25.0, "all methods but RPBE": {"on_each_member's_sign": {"agree": 2, "disagree": 0}, "on_each_pair's_order": {"agree": 0, "disagree": 0, "too_close_to_tell": 1}}, "all methods": {"on_each_member's_sign": {"agree": 2, "disagree": 0}, "on_each_pair's_order": {"agree": 0, "disagree": 0, "too_close_to_tell": 1}}, "r²SCAN+rVV10 against rev-vdW-DF2": {"on_each_member's_sign": {"agree": 2, "disagree": 0}, "on_each_pair's_order": {"agree": 0, "disagree": 0, "too_close_to_tell": 1}, "mean_difference": 25.0, "mean_absolute_difference_as_percent_of_the_mean_size": 4.7, "mean_absolute_difference_in_changes_between_members_as_percent_of_their_mean_size": null}, "optB88-vdW against rev-vdW-DF2": {"on_each_member's_sign": {"agree": 2, "disagree": 0}, "on_each_pair's_order": {"agree": 0, "disagree": 0, "too_close_to_tell": 1}, "mean_difference": 0.0, "mean_absolute_difference_as_percent_of_the_mean_size": 4.7, "mean_absolute_difference_in_changes_between_members_as_percent_of_their_mean_size": null}, "RPBE against rev-vdW-DF2": {"on_each_member's_sign": {"agree": 2, "disagree": 0}, "on_each_pair's_order": {"agree": 0, "disagree": 0, "too_close_to_tell": 1}, "mean_difference": -37.5, "mean_absolute_difference_as_percent_of_the_mean_size": 7.0, "mean_absolute_difference_in_changes_between_members_as_percent_of_their_mean_size": null}}}, {"quantity": "the width of the film's window of self-limited growth up to 400 °C, in K (25 for each temperature in it)", "methods_and_checks": ["Our own mean-field simulations of thermal ALD on one face of the film, every 25 °C from 50 to 650 °C, with rate constants from plane-wave DFT: rev-vdW-DF2's structures and vibrations, and each functional's single points. Doses are 10 Pa of the precursor for 2 s and 100 Pa of each co-reactant for 10 s. optB88-vdW is close kin to rev-vdW-DF2, and RPBE has no dispersion, which can give a molecule a false barrier to landing. The model has only the film's own surface and buries free carbon only where a quantity says so, so it can miss the decomposition that ends a real window. It assumes that by-products never return, so that an uphill cycle can run, that a dose of Si or B limits itself, and that just one layer of a compound film can react in a cycle, and mixes freely. It also assumes that H and a co-reactant's own species don't crowd the precursor's, though in DFT's layers they do. Many windows rest on that, so a note gives rev-vdW-DF2's value with shared crowding where it differs. Each cycle has its own list of steps, whose choice can change a carbon-bearing precursor's growth hundreds of times, and decide whether there is any. A full layer can jam, since a step's products need their whole size in it, which can give a false lack of growth. Growth can be very sensitive to those sizes: making one residue 7% smaller cut one cycle's a hundredfold, and giving fragments that differ only in H their own sizes, in place of one, moved some onsets by over 200 K, in several functionals alike. Growth counts as the film's where it's near its composition, the precursor doesn't go on depositing with its residues, and no one foreign solid stays favoured, with over one atom a nm² of its foreign elements on the face, through all the doses (in unlimited growth, the precursor's) of the last cycle, or of most of the last ones where they swing. One usually is after some dose, so a real film may be impure. Growth doesn't count as self-limited where a longer dose of the precursor, or of a co-reactant with Al or Zn, was found to raise the deposit steeply, to several layers. All four functionals put every checked deposition from a halide, a carbonyl or RuO4 too far uphill, by about half of its enthalpy's mean size, so a lack of growth, or etching, may be false even where they agree. This model missed our pass mark against published processes (70% of each outcome right, and temperatures within 50 K, better than guessing their median and 75% in order). So did an earlier version, whose cases guided its changes. It ran at its own doses, on flat faces, and is fitted to no case, but wasn't built blind to any. Growth counted, self-limited or not, at any temperature that the paper tried, unless one foreign solid stayed favoured. The figures are rev-vdW-DF2's. Its new cases are too few for a pass. Of 6 processes that grew the metal, it grew it in 3, but all of those are just old cases with one more dose. In 6 that grew an oxide or a nitride, it grew no metal, but nothing else either. For 7 precursors, its temperatures of decomposition were a mean 219 K from the published ones (42% of the absolute temperature; +162 K with its sign), or 120 K (23%; +40 K) if their carbon can become graphite, against 85 K for guessing their median. Many of the published ones are only upper bounds, and one is disputed. On the old cases, which are no test of the changes, it grew the metal in 19 of the 24 that did (RPBE in 4, and rev-vdW-DF2 in 2 if every adsorbate crowds every other), and wrongly in 3 of the 11 that didn't. It was off by 78 K (16%; +58 K) in 18 lowest reported temperatures of growth, against 47 K for guessing, and by 267 K (50%; +255 K) in 8 of decomposition, or 126 K (24%; +37 K) with graphite, against 86 K. Temperatures outside 50 to 650 °C count as those ends, and without graphite 9 of the 15 precursors didn't decompose below 650 °C. Most of the processes that grew the metal burn the ligands of Ru, Rh or Ir, and none confirms the model's growth from a chloride, or of a silicide or an aluminide. The model also missed our pass mark on published processes for Co, Cu, Ni, Pt, W and four nitrides, with no silicide or aluminide among them. They were listed beforehand, but the model was then changed after runs on closely related cycles, and a few weren't calculated. In rev-vdW-DF2 it grew the metal in 13 of 15 that did (7 if every adsorbate crowds every other, and 4 in RPBE), though two of those were only a Cu precursor's own decomposition. The count stayed at 13 until more of nitrogen's steps were added, which made it 14, but that came after these results had been seen, so the gain is no test. It grew the metal in just 2 of 12 more that had been set aside as poorer tests. It grew a conducting nitride in 2 of 10 that did, and only from 450 °C. Of 28 that gave an oxide, another nitride or nothing, it wrongly grew the conductor in 11 (4 with that crowding), and nothing in 14. With O₂ or O₃ as the only co-reactant, all 12 processes of Co, Cu, Ni and W really gave oxides, but it gave the metal in 7. It was off by a mean 122 K (23% of the absolute temperature; +89 K with its sign) in 11 lowest reported temperatures of growth, most of all on the nitrides, against 79 K for guessing their median. In 11 temperatures of decomposition, many only bounds and none on Cu or Ni, it was off by 264 K (51%; +264 K), or 135 K (26%; +84 K) with graphite, against 66 K. Those figures count as 650 °C the 2 that didn't grow below that, and the 7 that didn't decompose (1 with graphite)."], "members": [{"member": "Mo(110)", "note": "With shared crowding, 0 K. At 350 °C rev-vdW-DF2 favours solid MoCl2 after MoCl5, by 0.40 eV an atom; and B after B2H6, by 2.55 eV an atom. The model keeps such atoms on top, for another dose to remove, so a real film may be less pure, or that solid. MoCl4 leaves as fast as its vapour pressure in the model allows at 50 to 75 °C in optB88-vdW. That rate is an upper bound, and the pressure can be several powers of ten off, so any etching, onset or end of growth there is unsure.", "rev-vdW-DF2": 150.0, "r²SCAN+rVV10": 125.0, "optB88-vdW": 125.0, "RPBE": 200.0}, {"member": "Mo(111)", "note": "MoCl4 leaves as fast as its vapour pressure in the model allows at 75 °C in optB88-vdW. That rate is an upper bound, and the pressure can be several powers of ten off, so any etching, onset or end of growth there is unsure. Near or below the simulated amounts of B*, DFT's layers rebuild the face or react, so their saturation is unsure, and a real face may go on reacting.", "rev-vdW-DF2": 0.0, "r²SCAN+rVV10": 0.0, "optB88-vdW": 0.0, "RPBE": 0.0}, {"member": "Mo(321)", "note": "With shared crowding, 0 K. At 325 °C rev-vdW-DF2 favours solid MoCl2 after MoCl5, by 0.42 eV an atom; and B after B2H6, by 2.59 eV an atom. The model keeps such atoms on top, for another dose to remove, so a real film may be less pure, or that solid. In the model all sites are alike, and each fragment and top has the best place that was found, so on this face every site can act as the step's edge, and the terraces have no paths of their own. Up to 400 °C the film is etched as MoCl4 in only some functionals (175 and 350 to 400 °C in RPBE), so that may be their error. Near or below the simulated amounts of B*, DFT's layers rebuild the face or react, so their saturation is unsure, and a real face may go on reacting.", "rev-vdW-DF2": 175.0, "r²SCAN+rVV10": 150.0, "optB88-vdW": 200.0, "RPBE": 125.0}], "agreement": {"margin": 25.0, "all methods but RPBE": {"on_each_member's_sign": {"agree": 2, "disagree": 0, "too_close_to_tell": 1}, "on_each_pair's_order": {"agree": 2, "disagree": 0, "too_close_to_tell": 1}}, "all methods": {"on_each_member's_sign": {"agree": 2, "disagree": 0, "too_close_to_tell": 1}, "on_each_pair's_order": {"agree": 2, "disagree": 1}}, "r²SCAN+rVV10 against rev-vdW-DF2": {"on_each_member's_sign": {"agree": 2, "disagree": 0, "too_close_to_tell": 1}, "on_each_pair's_order": {"agree": 2, "disagree": 0, "too_close_to_tell": 1}, "mean_difference": -16.7, "mean_absolute_difference_as_percent_of_the_mean_size": 15.4, "mean_absolute_difference_in_changes_between_members_as_percent_of_their_mean_size": 14.3}, "optB88-vdW against rev-vdW-DF2": {"on_each_member's_sign": {"agree": 2, "disagree": 0, "too_close_to_tell": 1}, "on_each_pair's_order": {"agree": 2, "disagree": 0, "too_close_to_tell": 1}, "mean_difference": 0.0, "mean_absolute_difference_as_percent_of_the_mean_size": 15.4, "mean_absolute_difference_in_changes_between_members_as_percent_of_their_mean_size": 28.6}, "RPBE against rev-vdW-DF2": {"on_each_member's_sign": {"agree": 2, "disagree": 0, "too_close_to_tell": 1}, "on_each_pair's_order": {"agree": 2, "disagree": 0, "too_close_to_tell": 1}, "mean_difference": 0.0, "mean_absolute_difference_as_percent_of_the_mean_size": 30.8, "mean_absolute_difference_in_changes_between_members_as_percent_of_their_mean_size": 57.1}}}]}